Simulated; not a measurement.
{"material": "Pm-3m LuMg(100) on P6₃mc InN(10-10)", "family": "metals on semiconductors and insulators", "design": {"substrate": "InN", "film": "LuMg", "fit": 1}, "method": "One abrupt interface between two stoichiometric slabs in vacuum, at 0 K, with the film strained to the substrate. Indices are on the axes of each space group's standard setting. Each crystal was relaxed beforehand in r²SCAN+rVV10 in VASP. The learned potential PET-MAD ranked its faces and endings, and with D3 chose the arrangement, and but for magnetic metals and some other magnets set the film's thinning and inner displacements and each slab's far face, which DFT holds as they are. r²SCAN+rVV10 in our DFT code (PAW, 480 eV, dipole correction) relaxed up to 6 Å on each side of the interface, and the same atoms of each slab alone, for up to three pairs of endings. The values are those of the pair with the highest work of separation less the cost of its two cuts, which is the potential's less what the bare slabs gain in DFT. Band edges are those of the unstrained bulk crystals in HSE06, plus any spin–orbit shift from r²SCAN in VASP, lined up by the atoms' potentials in each slab's middle, and followed to the interface along any field there.", "check_against_measurements": {"summary": "The barriers were compared with published measurements on 249 pairs, whatever face was measured and with a pair's two barriers related by its measured gap, and were 0.45 eV off for electrons and 0.53 for holes (root mean square), with the largest misses on wide gaps. Their differences between two substrates under one metal beat predicting none, though for electrons only narrowly without the gaps of over 5 eV, but those between two metals on one substrate didn't: they were 0.44 eV off against 0.38, though 70% of those measured at 0.2 eV or more had the right sign. The works were compared with those of 62 pairs, mostly from liquid drops on ceramics or glass and then raised by 28% (the median by which the solid metals' calculated surface energies exceed their liquids' measured surface tensions), and were 0.76 J/m² too high on average, most of all on nitrides, SiC and diamond, and their differences were worse than predicting none (1.04 against 0.54 J/m²). The dipole is unchecked. Where two metals' barriers were calculated to differ by 0.65 eV or more, the measured difference was typically a third of that, so a ranking of metals is the calculation's, and may not hold in real contacts. The 25 electron barriers that were calculated at 0.6 eV or less, with 1.5 eV or more for holes, were 0.5 eV too low on average. About a fifth of the library was added after this comparison: most of its magnets, ordered alloys and semimetals, every crystal of over 24 atoms, and those with Pr, Nd or a noble gas. Eleven electron barriers with those metals, seven of them Cr's, were then 0.77 eV off, or 0.43 without Cr on BN, which was 2.2 eV too low. Three more were stopped unfinished.", "properties": {"electron barrier": {"bar": "missed, with an error in a change of substrate of 0.63 eV, against a bar of 0.40 and 1.31 for predicting no change", "least_change_taken_as_resolved": "0.65 eV"}, "hole barrier": {"bar": "missed, with an error in a change of substrate of 0.80 eV, against a bar of 0.40 and 1.71 for predicting no change", "least_change_taken_as_resolved": "0.8 eV"}}, "failed": {"a barrier's change between two metals on one substrate": "an error of 0.44 eV, against a bar of 0.40 and 0.38 for predicting no change", "work of separation": "an error in a change of 1.04 J/m², against a bar of 0.45 and 0.54 for predicting no change"}}, "known_limit": "Against measurements of liquid metals on crystals with a gap, this method's works of separation did worse than predicting no change. They are those of ideal, clean faces, and can be many times the measured ones, above all on diamond, SiC and nitrides. Where our DFT code holds a lanthanide's 4f shell in the core, it uses pslibrary's PAW files with an added f projector. That projector was set by agreement with VASP, so a repeat in VASP isn't wholly independent.", "warnings": ["The 4f electrons of Lu are held in the core, as for a trivalent atom, by pslibrary's PAW files with an added f projector that was set by agreement with VASP.", "Nothing tests how far the two crystals would react in time, or whether this interface could be grown. Other faces, endings or oxygen contents can give very different values."], "caution": "Some of these results are doubtful; see the notes after them.", "substrate": {"formula": "InN", "space_group": "P6_3mc", "lattice_lengths_A": [3.54, 3.54, 5.723], "face": "(10-10)", "cells_in_the_ending": 1, "outer_planes_before_relaxing": "InN, InN at 1.0 Å", "on_the_relaxed_bare_face": "each element's outermost atom lies at a depth of 0.0 Å for N and 0.3 Å for In", "hse06_gap_eV": 0.68, "r2scan_rvv10_gap_without_spin_orbit_coupling_eV": 0.04, "spin_orbit_coupling_included": true, "bare_ionisation_energy_eV": 5.89, "bare_electron_affinity_eV": 5.21}, "film": {"formula": "LuMg", "space_group": "Pm-3m", "lattice_lengths_A": [3.71, 3.71, 3.71], "face": "(100)", "cells_in_the_ending": 1, "outer_planes_before_relaxing": "Lu, Mg at 1.9 Å", "on_the_relaxed_bare_face": "each element's outermost atom lies at a depth of 0.0 Å for Lu and 1.8 Å for Mg", "note": "The lattice lengths are the unstrained crystal's, and the bare levels the strained film's.", "bare_work_function_eV": 3.21}, "fit": "3 cells of LuMg(100) on 2 of InN(10-10), with [010] along [1-210], in 40.5 Å² and 88 atoms; the film is strained by +2.9% and −4.6% in the plane and +1.0% along its normal", "values": {"electron_barrier_eV": -1.15, "hole_barrier_eV": 1.83, "work_of_separation_J_per_m2": 3.2, "shortest_distance_across_A": 2.28, "interface_dipole_eV": -0.85}, "standard_errors": {"electron_barrier_eV": 1.15, "hole_barrier_eV": 1.15, "interface_dipole_eV": 1.15}, "definitions": {"electron_barrier_eV": "The substrate's conduction edge less the Fermi level.", "hole_barrier_eV": "The Fermi level less the substrate's valence edge.", "work_of_separation_J_per_m2": "The energy to part the interface into two relaxed slabs, with the film still strained.", "shortest_distance_across_A": "The shortest distance between an atom of the substrate and one of the film.", "interface_dipole_eV": "How far joining raises the film's levels against the substrate's, from where a common vacuum level puts them.", "standard_errors": "Rough allowances for tied endings, a field in a slab, charge in r²SCAN's bands or a semimetal's gap on the k-mesh. They aren't statistical, and leave out the method's own error."}, "search": ["the learned potential PET-MAD, with D3's dispersion, relaxed 32 placings of 2 pairs of endings, and has a work of separation of 3.17 J/m² for this one", "InN ends, before relaxing and in one cell of its face, in InN, InN at 1.0 Å", "LuMg ends, before relaxing and in one cell of its face, in Lu, Mg at 1.9 Å"], "other_endings": ["in the same DFT with LuMg ending in Mg, Lu at 1.9 Å, which ranks 1.30 J/m² behind: electron barrier −0.75 eV, hole barrier 1.44 eV, dipole −0.94 eV and work of separation 1.89 J/m², with a bare work function of 3.52 eV for LuMg and Mg–N nearest across (its joined cell's furthest atom, of Mg, moved 0.70 Å; less sure, for charge in r²SCAN's own bands and a negative barrier)"], "bonding": "shortest distance across 2.28 Å (Lu–N, the film's atom first); contacts within 1.17 times their covalent radii and 0.7 Å of both atoms' shortest: Lu–N 9.9 per nm² at 2.28–2.31 Å, Lu–In 9.9 per nm² at 2.90–3.11 Å", "structure": {"cell_A": [[3.54, 0.0, 0.0], [0.0, 11.446, 0.0], [0.0, 0.0, 51.2]], "symbols": "In N In N In N In N In N In N In N In N In N In N In N In N In N In N In N In N In N In N In N In N In N In N In N In N In N In N In N In N In N In N In N In N Mg Lu Mg Lu Mg Lu Mg Lu Mg Lu Mg Lu Mg Lu Mg Lu Mg Lu Mg Lu Mg Lu Mg Lu", "substrate_atoms": 64, "positions_from_the_learned_potential_A": [[1.77, 11.27, 7.14], [1.77, 3.54, 6.85], [3.54, 2.88, 7.78], [3.54, 0.72, 7.87], [3.54, 11.44, 9.97], [3.54, 3.56, 9.9], [1.77, 2.89, 10.92], [1.77, 0.71, 10.93], [1.77, 0.01, 12.97], [1.77, 3.57, 12.97], [0.0, 2.87, 13.99], [0.0, 0.7, 13.99], [3.54, 0.01, 16.04], [3.54, 3.57, 16.04], [1.77, 2.87, 17.06], [1.77, 0.7, 17.06], [1.77, 0.01, 19.1], [1.77, 3.57, 19.1], [0.0, 2.87, 20.13], [0.0, 0.7, 20.13], [3.54, 0.01, 22.17], [3.54, 3.57, 22.17], [1.77, 2.87, 23.19], [1.77, 0.7, 23.19], [1.77, 11.41, 25.16], [1.77, 3.58, 25.24], [0.0, 2.91, 26.23], [0.0, 0.74, 26.16], [0.0, 11.42, 28.08], [3.54, 3.48, 28.32], [1.77, 2.79, 29.47], [1.78, 0.38, 29.51], [1.77, 5.55, 7.14], [1.77, 9.26, 6.85], [3.54, 8.6, 7.78], [3.54, 6.45, 7.87], [3.54, 5.71, 9.97], [3.54, 9.28, 9.9], [1.77, 8.61, 10.92], [1.77, 6.44, 10.93], [1.77, 5.73, 12.97], [1.77, 9.29, 12.97], [0.0, 8.6, 13.99], [0.0, 6.43, 13.99], [3.54, 5.73, 16.04], [3.54, 9.29, 16.04], [1.77, 8.6, 17.06], [1.77, 6.43, 17.06], [1.77, 5.73, 19.1], [1.77, 9.29, 19.1], [0.0, 8.6, 20.13], [0.0, 6.43, 20.13], [3.54, 5.73, 22.17], [3.54, 9.29, 22.17], [1.77, 8.6, 23.19], [1.77, 6.43, 23.19], [1.77, 5.74, 25.23], [1.77, 9.25, 25.28], [0.0, 8.54, 26.28], [0.0, 6.38, 26.35], [0.0, 5.67, 28.36], [0.01, 9.29, 28.31], [1.78, 9.09, 29.58], [1.78, 6.47, 29.7], [1.78, 5.6, 44.35], [0.01, 7.5, 42.43], [1.78, 5.6, 40.56], [0.01, 7.51, 38.73], [1.78, 5.6, 36.86], [0.0, 7.66, 34.97], [1.77, 5.66, 33.46], [0.01, 7.0, 31.06], [1.78, 1.78, 44.35], [0.01, 3.69, 42.43], [1.78, 1.78, 40.56], [0.01, 3.69, 38.73], [1.78, 1.78, 36.86], [0.0, 3.67, 35.13], [1.78, 1.76, 33.36], [3.54, 3.76, 31.8], [1.78, 9.41, 44.35], [0.01, 11.32, 42.43], [1.78, 9.41, 40.56], [0.01, 11.32, 38.73], [1.78, 9.42, 36.86], [0.01, 11.2, 34.92], [1.78, 9.38, 32.75], [0.02, 0.33, 31.03]], "relaxed_positions_A": [[1.77, 11.27, 7.14], [1.77, 3.54, 6.85], [3.54, 2.88, 7.78], [3.54, 0.72, 7.87], [3.54, 11.44, 9.97], [3.54, 3.56, 9.9], [1.77, 2.89, 10.92], [1.77, 0.71, 10.93], [1.77, 0.01, 12.97], [1.77, 3.57, 12.97], [0.0, 2.87, 13.99], [0.0, 0.7, 13.99], [3.54, 0.01, 16.04], [3.54, 3.57, 16.04], [1.77, 2.87, 17.06], [1.77, 0.7, 17.06], [1.77, 0.01, 19.1], [1.77, 3.57, 19.1], [0.0, 2.87, 20.13], [0.0, 0.7, 20.13], [3.54, 0.01, 22.17], [3.54, 3.57, 22.17], [1.77, 2.87, 23.19], [1.77, 0.7, 23.19], [1.77, 11.43, 25.18], [1.77, 3.59, 25.24], [0.0, 2.93, 26.26], [0.0, 0.76, 26.17], [0.0, 11.49, 28.11], [3.54, 3.51, 28.35], [1.77, 2.91, 29.56], [1.77, 0.47, 29.54], [1.77, 5.55, 7.14], [1.77, 9.26, 6.85], [3.54, 8.6, 7.78], [3.54, 6.45, 7.87], [3.54, 5.71, 9.97], [3.54, 9.28, 9.9], [1.77, 8.61, 10.92], [1.77, 6.44, 10.93], [1.77, 5.73, 12.97], [1.77, 9.29, 12.97], [0.0, 8.6, 13.99], [0.0, 6.43, 13.99], [3.54, 5.73, 16.04], [3.54, 9.29, 16.04], [1.77, 8.6, 17.06], [1.77, 6.43, 17.06], [1.77, 5.73, 19.1], [1.77, 9.29, 19.1], [0.0, 8.6, 20.13], [0.0, 6.43, 20.13], [3.54, 5.73, 22.17], [3.54, 9.29, 22.17], [1.77, 8.6, 23.19], [1.77, 6.43, 23.19], [1.77, 5.75, 25.23], [1.77, 9.27, 25.26], [0.0, 8.57, 26.3], [0.0, 6.41, 26.31], [0.0, 5.68, 28.31], [0.0, 9.36, 28.31], [1.77, 9.0, 29.54], [1.77, 6.59, 29.59], [1.78, 5.53, 44.55], [0.01, 7.44, 42.62], [1.78, 5.53, 40.76], [0.0, 7.44, 38.93], [1.78, 5.54, 37.06], [0.0, 7.58, 35.21], [1.77, 5.71, 33.48], [0.0, 6.91, 31.0], [1.78, 1.72, 44.55], [0.01, 3.63, 42.62], [1.78, 1.72, 40.76], [0.0, 3.63, 38.93], [1.78, 1.72, 37.06], [0.0, 3.62, 35.27], [1.77, 1.58, 33.45], [3.54, 3.65, 32.0], [1.78, 9.35, 44.55], [0.01, 11.26, 42.62], [1.78, 9.35, 40.76], [0.0, 11.26, 38.93], [1.78, 9.35, 37.06], [0.01, 11.12, 35.14], [1.78, 9.29, 32.9], [0.0, 0.2, 31.0]], "largest_force_eV_per_A": 0.04}, "notes_on_the_results": {"warnings": ["r²SCAN all but closes InN's gap, so its edges are less sure.", "The Fermi level has reached r²SCAN's own conduction band, whose carriers hold it back, so the barriers are less sure. The edges are read just behind the relaxed atoms.", "A negative barrier's size isn't reliable, since the edges were corrected after the charge had settled, and the k-mesh misses the band's extremum. It means that there is little or no barrier, and that the other is about the gap."]}, "run_times": ["structure search with the learned potential PET-MAD and D3 (88 atoms): 106 s on 16 vCPUs (Intel Xeon).", "r²SCAN+rVV10 potentials and edges of a bulk crystal in our DFT code (4 atoms): 4 s on 16 vCPUs (AMD EPYC).", "HSE06 band edges of a bulk crystal in our DFT code (4 atoms): 6 s on 16 vCPUs (AMD EPYC).", "r²SCAN+rVV10 relaxation of a slab in our DFT code, 4 runs (24 to 88 atoms): 52 to 1,018 s each on 16 vCPUs (Intel Xeon).", "r²SCAN+rVV10 single point of a slab in our DFT code, 4 runs (24 to 88 atoms): 55 to 1,253 s each on 16 vCPUs (Intel Xeon).", "r²SCAN+rVV10 relaxation of a slab in our DFT code (64 atoms): 74 s on 16 vCPUs (Intel Xeon).", "r²SCAN+rVV10 single point of a slab in our DFT code (64 atoms): 104 s on 16 vCPUs (Intel Xeon)."]}